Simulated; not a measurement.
{"formula": "BaCuO2Br", "space_group": "Cmcm", "property": "effective masses", "method": {"name": "r²SCAN without spin–orbit coupling or phonons, as the bare bands' conductivity masses, averaged over each edge's carriers at 300 K", "program": "The DFT code and BoltzTraP2 26.3.1"}, "notes": ["A carrier's mass is the harmonic mean over directions.", "The distance to the next band is the least at one k-point, among the states within 0.1 eV of the edge.", "Values are capped at 50 mₑ. A heavier mass is only rough, and the interpolation's noise can make it far too light.", "Coordinates of k are in the reciprocal axes of the conventional cell.", "The remaining notes are on the crystal's structure and ground state.", "In our tests on oxides and fluorides of Cu or Ag that is beyond divalent, the gap in r²SCAN was typically 45 to 65% narrower than HSE06's, which may itself be too wide."], "caution": "Some of these results are doubtful; see the notes after them.", "structure": {"cell": {"a": 5.785, "b": 14.116, "c": 5.366}, "sites": [["Ba", "4c", 0, 0.1216, 0.25], ["Cu", "4c", 0, 0.4953, 0.25], ["O", "8e", 0.2874, 0, 0], ["Br", "4c", 0, 0.7415, 0.25]], "relaxed_in": "r²SCAN", "starting_structure": "a guess, made by putting other elements into another crystal's structure, and relaxing or resizing it with learned potentials"}, "values": {"electron_mass_mₑ": 2.2, "electron_masses_by_direction_mₑ": {"along c": 1.0, "along a": 2.6, "along b": "over 50"}, "electron_density_of_states_mass_mₑ": 7.2, "effective_density_of_conduction_states_at_300_K_per_cm3": 4.8e+20, "conduction_bottom_at": "near k = (0.47, 0.17, 0.44)", "distance_to_the_next_conduction_band_eV": 0.0, "hole_mass_mₑ": 2.0, "hole_masses_by_direction_mₑ": {"along c": 1.1, "along a": 2.9, "along b": 5.0}, "hole_density_of_states_mass_mₑ": 2.2, "effective_density_of_valence_states_at_300_K_per_cm3": 8.4e+19, "valence_top_at": "Γ", "distance_to_the_next_valence_band_eV": 0.01}, "ground_state": {"method": "r²SCAN", "program": "dft", "energy_above_hull_meV_per_atom": 0, "magnetic_order": "none"}, "notes_on_the_results": {"notes": ["Electrons, whose edge lies at a point near k = (0.47, 0.17, 0.44): 1.01 mₑ along c, 2.57 along a and over 180 along b, with a harmonic mean of 2.17. Their density-of-states mass, with all bands and valleys, is 7.16 mₑ. At the edge's own wavevector, the next band lies 0.12 eV higher. Among the states within 0.1 eV of the edge, that vertical distance falls to zero.", "The gap of these bands, 1.17 eV, is well under HSE06's with spin–orbit coupling, 2.64, so their edges may be other states than the real ones, or have other shapes."], "on_the_method": {"known_error": "These bands' gap is far from HSE06's, which our tests don't cover, and a light band's mass can then be off by a factor of two or more."}}, "run_times": {"this_property": ["r²SCAN single point with band energies, 2 runs (10 atoms, 48 k-points): 10 s (bands at 1 k-point) and 19 s (bands at 51 k-points) on 4 vCPUs (Intel Xeon).", "r²SCAN single point with band energies, 5 runs (10 atoms, 48 k-points): from 13 s (bands at 256 k-points) to 21 s (bands at 320 k-points) on 16 vCPUs (Intel Xeon), summing to 76 s.", "BoltzTraP2, band interpolation and Boltzmann transport (10 atoms, 4 bands, 799 irreducible k-points): 20 s on 4 vCPUs (AMD EPYC).", "Together these used 24 vCPU-minutes."]}}